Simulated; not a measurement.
{"formula": "Zr5Mn4Pt", "space_group": "P4/mmm", "property": "magnetic ground state among collinear orders", "method": {"name": "r²SCAN", "program": "dft", "known_error": "On metals of V to Ni other than oxides and halides in our tests, it told rightly whether a magnet has a net moment or is an antiferromagnet in 82 of 96, made strong magnets' net moments 14% too large on average, and gave moments to 13 of 22 that have no magnetic order. Its competing phases and elements may have used any of our builds. Put on one zero, their energies agreed within 0.13 meV per atom in nine of ten, but about one magnetic run in fifty ended in another state."}, "notes": ["The moments are spins alone, and a site's is that within a sphere whose radius is about 0.4 of its atom's shortest bond.", "A label such as Zr1 counts that element's sites, in the structure's order.", "The values with spin–orbit coupling rest on a further run, with no atom moved and the spins started along c. All the others leave it out.", "Plain r²SCAN's moments in the antiferromagnetic metals that we tested were about right where the measured ones are large, but 1 to 2 μB too high where those are about 2 μB or less. Plain r²SCAN also gives moments, small or large, to many metals that have no magnetic order.", "r²SCAN's large moments on Mn made several metals' volumes over 5% too large in our tests."], "caution": "Some of these results are doubtful; see the notes after them.", "values": {"magnetic_order": "antiferromagnetic", "kind_of_order_is_decided_in_this_method": true, "net_moment_μB_per_formula_unit": 0.0, "site_moments_μB": {"Zr1": [0.62, -0.62], "Zr2": [0.63, -0.63], "Zr3": [0.46, -0.46], "Mn1": [3.6, -3.6], "Mn2": [3.57, -3.57]}, "with_spin_orbit": {"sizes_of_spin_moments_μB": {"Zr": {"from": 0.46, "to": 0.65}, "Mn": 3.56}}, "without_it_on_the_same_k_points": {"sizes_of_spin_moments_μB": {"Zr": {"from": 0.46, "to": 0.65}, "Mn": 3.56}}, "list_of_orders": [{"order": "the ground state's order (spins opposed in none of the Mn1–Mn1 pairs at 3.29 Å, none at 3.51 Å, none of the Mn1–Mn2 pairs at 3.57 Å and all of the Mn2–Mn2 pairs at 6.82 Å)", "energy_meV_per_magnetic_atom": -4.7}, {"order": "parallel spins on Mn1 and Mn2 with Zr1 and Zr2 opposed", "energy_meV_per_magnetic_atom": 0}, {"order": "spins opposed in none of the Mn1–Mn1 pairs at 3.29 Å, all at 3.51 Å, none of the Mn1–Mn2 pairs at 3.57 Å and all of the Mn2–Mn2 pairs at 6.82 Å", "energy_meV_per_magnetic_atom": 4.4}, {"order": "spins opposed in all of the Mn1–Mn1 pairs at 3.29 Å, all at 3.51 Å, all of the Mn1–Mn2 pairs at 3.57 Å and none of the Mn2–Mn2 pairs at 6.82 Å", "energy_meV_per_magnetic_atom": 326}]}, "structure": {"cell": {"a": 3.274, "c": 17.543}, "sites": [["Zr", "1a", 0, 0, 0], ["Zr", "2g", 0, 0, 0.2014], ["Zr", "2g", 0, 0, 0.4022], ["Mn", "2h", 0.5, 0.5, 0.0996], ["Mn", "2h", 0.5, 0.5, 0.3038], ["Pt", "1d", 0.5, 0.5, 0.5]], "relaxed_in": "r²SCAN", "starting_structure": "a guess, made by putting other elements into a known structure and scaling its cell"}, "ground_state": {"method": "r²SCAN", "program": "dft", "energy_above_hull_meV_per_atom": 138}, "notes_on_the_results": {"notes": ["By their coarse meshes of k-points, the list's energies can be several meV off.", "Spins are parallel out to 6.55 Å, and opposed in all of the Mn2–Mn2 pairs at 6.88 Å and in none of the Mn1–Mn2 pairs at 7.08 Å.", "This is the lowest state found from 34 collinear starts. The list's distances and energies, per Mn, are from rougher runs with fewer k-points, on the structure relaxed from parallel spins. With the two compared states relaxed and with the full k-points, this state lies 5.9 meV per Mn below the state whose large Mn spins are parallel. The list leaves out further states, from +9.0 up."]}}